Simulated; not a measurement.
{"formula": "Mg4NiPt15", "space_group": "P4/mmm", "property": "orbital make-up of the electronic states", "method": {"name": "r²SCAN, with Löwdin's projections of the states", "program": "our DFT code", "known_error": "In our tests on 61 crystals, our DFT code and VASP agreed within 0.05 eV on a centre and 1 point on a share nine times in ten, but another choice of orbitals often changes a share by 10 to 60% of itself, and typically moves a centre by 0.1 eV, or by 0.3 for an early metal's d and 0.7 for a metal's p."}, "notes": ["Our DFT code projects the states on free atoms' orbitals, made orthogonal by Löwdin's method, and our own script averages over energy, so counts and shares are approximate.", "A shell's centre is the mean energy of the middle 80% of its filled states, over all its element's atoms, and its marks are the means around their 10% and 90% points. Its count includes its share of the bonds, so a formally empty shell has one too.", "Energies are from the Fermi level, and states are counted down to −12 eV. A shell may have gaps between its marks, so its centre is a mean and needn't be a level. Weight in a distant band can pull a mark far out, and the centre too.", "Densities of states are of both spins, and are converged to about 5%, except beside narrow peaks and in dips. Those at the Fermi level are averaged over about 0.1 eV, so beside a steep edge they take in its tail.", "The rest of the states lies in shells that aren't named, such as most elements' outer s, or in no orbital, as between the atoms. Most metals' empty p shells aren't projected on, so their neighbours' counts and shares take in part of that weight.", "These states are calculated without spin–orbit coupling, which would split Pt 5d.", "The remaining notes are on the crystal's structure and ground state.", "r²SCAN can give a metal moments that are too large, or that the real one lacks, and can choose the wrong order."], "structure": {"cell": {"a": 3.911, "c": 19.579}, "sites": [["Mg", "2g", 0, 0, 0.1982], ["Mg", "2g", 0, 0, 0.3995], ["Ni", "1a", 0, 0, 0], ["Pt", "1c", 0.5, 0.5, 0], ["Pt", "2e", 0, 0.5, 0.5], ["Pt", "2h", 0.5, 0.5, 0.1974], ["Pt", "2h", 0.5, 0.5, 0.399], ["Pt", "4i", 0, 0.5, 0.0964], ["Pt", "4i", 0, 0.5, 0.2986]], "relaxed_in": "r²SCAN", "starting_structure": "a guess, made by putting other elements into another crystal's structure, and relaxing or resizing it with learned potentials"}, "values": {"filled_shells": {"Ni 3d": {"electrons_per_atom": 8.8, "centre_eV": -1.87, "lower_mark_eV": -4.0, "upper_mark_eV": -0.4}, "Pt 5d": {"electrons_per_atom": 9.0, "centre_eV": -3.4, "lower_mark_eV": -5.8, "upper_mark_eV": -1.1}}, "states_at_the_fermi_level_per_eV_per_atom": 0.9, "mean_states_per_eV_per_atom_in_ranges_from_the_fermi_level": {"−1.5 to 0 eV": 0.96, "−0.3 to 0 eV": 0.83, "0 to 0.3 eV": 0.89, "0 to 1.5 eV": 0.41}, "shares_at_the_fermi_level_percent": {"Pt 5d": 72, "Ni 3d": 11, "the rest": 16}, "states_at_the_fermi_level_per_eV_per_atom_of_its_element": {"Ni 3d": 2.03, "Pt 5d": 0.87}}, "ground_state": {"method": "r²SCAN", "program": "our DFT code", "energy_above_hull_meV_per_atom": 4, "magnetic_order": "antiferromagnetic"}, "notes_on_the_results": {"notes": ["Within 1.5 eV of the Fermi level the density of states, per eV and atom and averaged over about 0.1 eV, is highest (1.62) at the lower end of that range. Within 1.5 eV of the Fermi level it is lowest (0.11) at the upper end of that range."]}, "run_times": {"this_property": ["Our DFT code, r²SCAN single point with density of states (40 atoms, 7×7×7 k-mesh, 12×12×12 k-mesh for the density of states, spin-polarised): 10 min on 16 vCPUs (AMD EPYC)."]}}